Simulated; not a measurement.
{"material": "P2/c InNbO₄(110) on P3₁21 Se(10-10)", "family": "junctions of semiconductors and insulators", "design": {"substrate": "Se", "film": "InNbO4", "fit": 1}, "method": "One abrupt interface between two stoichiometric slabs in vacuum, at 0 K, with the film strained to the substrate. Indices are on the axes of each space group's standard setting. Each crystal was relaxed beforehand in r²SCAN+rVV10 in VASP. The learned potential PET-MAD ranked its faces and endings, and with D3 chose the arrangement, and but for magnetic metals and some other magnets set the film's thinning and inner displacements and each slab's far face, which DFT holds as they are. r²SCAN+rVV10 in our DFT code (PAW, 480 eV, dipole correction) relaxed up to 6 Å on each side of the interface, and the same atoms of each slab alone, for up to three pairs of endings. The values are those of the pair with the highest work of separation less the cost of its two cuts, which is the potential's less what the bare slabs gain in DFT. Band edges are those of the unstrained bulk crystals in HSE06, plus any spin–orbit shift from r²SCAN in VASP, lined up by the atoms' potentials in each slab's middle, and followed to the interface along any field there.", "check_against_measurements": {"summary": "The valence offsets were compared with published measurements on 103 pairs, whatever face was measured, and the conduction offsets on 40, many of them derived from measured gaps. They were 0.91 and 0.93 eV off (root mean square). Half of the valence offsets were within 0.38 eV, but 19 missed by over 1 eV, and the worst by 3.9 eV. Sorted afterwards, those with a face that is said to be made neutral by a partly filled plane, or with a warning of a field, did no better than predicting no change, and those with a gap of over 6 eV were about 1.2 eV off. The work and the dipole are unchecked. About a fifth of the library was added after this comparison: most of its magnets, ordered alloys and semimetals, every crystal of over 24 atoms, and those with Pr, Nd or a noble gas.", "properties": {"valence offset": {"bar": "missed, with a mean error in a change of 0.92 eV, against a bar of 0.35 and 1.76 for predicting no change", "least_change_taken_as_resolved": "0.95 eV"}, "conduction offset": {"bar": "missed, with a mean error in a change of 0.70 eV, against a bar of 0.35 and 1.42 for predicting no change", "least_change_taken_as_resolved": "0.95 eV"}}}, "warnings": ["Nothing tests how far the two crystals would react in time, or whether this interface could be grown. Other faces, endings or oxygen contents can give very different values."], "caution": "Some of these results are doubtful; see the notes after them.", "substrate": {"formula": "Se", "space_group": "P3_121", "lattice_lengths_A": [4.312, 4.312, 5.031], "face": "(10-10)", "cells_in_the_ending": 1, "outer_planes_before_relaxing": "Se, Se at 0.9 Å, Se at 1.7 Å", "hse06_gap_eV": 1.57, "r2scan_rvv10_gap_without_spin_orbit_coupling_eV": 1.09, "spin_orbit_coupling_included": true, "bare_ionisation_energy_eV": 5.42, "bare_electron_affinity_eV": 3.84}, "film": {"formula": "InNbO4", "space_group": "P2/c", "lattice_lengths_A": [4.849, 5.783, 5.146], "face": "(110)", "cells_in_the_ending": 1, "outer_planes_before_relaxing": "InNbO₂, O₂ at 0.8 Å, O₂ at 2.0 Å, InNbO₂ at 2.7 Å", "on_the_relaxed_bare_face": "each element's outermost atom lies at a depth of 0.0 Å for O, 0.7 Å for In and 0.8 Å for Nb", "note": "The lattice lengths are the unstrained crystal's, and the bare levels the strained film's.", "hse06_gap_eV": 4.87, "r2scan_rvv10_gap_without_spin_orbit_coupling_eV": 3.82, "spin_orbit_coupling_included": true, "bare_ionisation_energy_eV": 8.34, "bare_electron_affinity_eV": 3.47}, "fit": "3 cells of InNbO₄(110) on 5 of Se(10-10), with [001] along [0001], in 108.5 Å² and 270 atoms; the film is strained by −2.1% and −4.9% in the plane and +4.4% along its normal", "values": {"valence_offset_eV": -2.31, "conduction_offset_eV": 0.98, "work_of_separation_J_per_m2": 0.41, "shortest_distance_across_A": 2.79, "interface_dipole_eV": 0.6, "alignment": "straddling (type I), with the lower conduction edge in Se and the higher valence edge in Se"}, "standard_errors": {}, "definitions": {"valence_offset_eV": "The film's valence edge less the substrate's.", "conduction_offset_eV": "The film's conduction edge less the substrate's.", "work_of_separation_J_per_m2": "The energy to part the interface into two relaxed slabs, with the film still strained.", "shortest_distance_across_A": "The shortest distance between an atom of the substrate and one of the film.", "interface_dipole_eV": "How far joining raises the film's levels against the substrate's, from where a common vacuum level puts them."}, "search": ["the learned potential PET-MAD, with D3's dispersion, relaxed 32 placings, and has a work of separation of 0.38 J/m² for this one", "Se ends, before relaxing and in one cell of its face, in Se, Se at 0.9 Å, Se at 1.7 Å", "InNbO₄ ends, before relaxing and in one cell of its face, in InNbO₂, O₂ at 0.8 Å, O₂ at 2.0 Å, InNbO₂ at 2.7 Å"], "other_endings": [], "bonding": "shortest distance across 2.79 Å (O–Se, the film's atom first); contacts within 1.17 times their covalent radii and 0.7 Å of both atoms' shortest: In–Se 0.9 per nm² at 2.92 Å", "structure": {"cell_A": [[0.0, 5.031, 0.0], [-21.56, 0.0, 0.0], [0.0, 0.0, 56.0]], "symbols": "Se Se Se Se Se Se Se Se Se Se Se Se Se Se Se Se Se Se Se Se Se Se Se Se Se Se Se Se Se Se Se Se Se Se Se Se Se Se Se Se Se Se Se Se Se Se Se Se Se Se Se Se Se Se Se Se Se Se Se Se Se Se Se Se Se Se Se Se Se Se Se Se Se Se Se Se Se Se Se Se Se Se Se Se Se Se Se Se Se Se O O Nb In O O O O In Nb O O O O Nb In O O O O In Nb O O O O Nb In O O O O In Nb O O O O Nb In O O O O In Nb O O O O Nb In O O O O In Nb O O O O Nb In O O O O In Nb O O O O Nb In O O O O In Nb O O O O Nb In O O O O In Nb O O O O Nb In O O O O In Nb O O O O Nb In O O O O In Nb O O O O Nb In O O O O In Nb O O O O Nb In O O O O In Nb O O O O Nb In O O O O In Nb O O O O Nb In O O O O In Nb O O O O Nb In O O O O In Nb O O", "substrate_atoms": 90, "positions_from_the_learned_potential_A": [[-14.65, 4.93, 7.12], [-16.06, 1.6, 7.9], [-14.63, 3.26, 8.81], [-16.79, 5.02, 11.0], [-13.92, 1.68, 11.84], [-16.76, 3.35, 12.69], [-14.6, 0.0, 14.73], [-16.07, 1.68, 15.58], [-14.6, 3.35, 16.43], [-16.76, 0.0, 18.46], [-13.92, 1.68, 19.31], [-16.76, 3.35, 20.16], [-14.6, 0.0, 22.19], [-16.05, 1.67, 23.1], [-14.67, 3.38, 23.92], [-17.21, 0.14, 26.4], [-13.6, 2.95, 27.79], [-17.49, 3.51, 28.02], [-10.33, 4.93, 7.12], [-11.75, 1.6, 7.9], [-10.32, 3.26, 8.81], [-12.48, 5.02, 11.0], [-9.61, 1.68, 11.84], [-12.44, 3.35, 12.69], [-10.29, 0.0, 14.73], [-11.76, 1.68, 15.58], [-10.29, 3.35, 16.43], [-12.44, 0.0, 18.46], [-9.61, 1.68, 19.31], [-12.44, 3.35, 20.16], [-10.29, 0.0, 22.19], [-11.73, 1.69, 23.04], [-10.3, 3.38, 23.9], [-12.98, 1.27, 26.35], [-9.44, 1.81, 26.61], [-11.84, 4.55, 27.58], [-6.02, 4.93, 7.12], [-7.44, 1.6, 7.9], [-6.0, 3.26, 8.81], [-8.17, 5.02, 11.0], [-5.29, 1.68, 11.84], [-8.13, 3.35, 12.69], [-5.98, 0.0, 14.73], [-7.45, 1.68, 15.58], [-5.98, 3.35, 16.43], [-8.13, 0.0, 18.46], [-5.29, 1.68, 19.31], [-8.13, 3.35, 20.16], [-5.98, 0.0, 22.19], [-7.43, 1.68, 23.04], [-5.97, 3.36, 23.88], [-7.95, 0.1, 25.97], [-5.28, 1.86, 27.24], [-8.17, 3.49, 27.68], [-1.71, 4.93, 7.12], [-3.13, 1.6, 7.9], [-1.69, 3.26, 8.81], [-3.86, 5.02, 11.0], [-0.98, 1.68, 11.84], [-3.82, 3.35, 12.69], [-1.66, 0.0, 14.73], [-3.14, 1.68, 15.58], [-1.66, 3.35, 16.43], [-3.82, 0.0, 18.46], [-0.98, 1.68, 19.31], [-3.82, 3.35, 20.16], [-1.66, 0.0, 22.19], [-3.15, 1.66, 23.04], [-1.73, 3.36, 23.9], [-4.0, 0.12, 26.27], [-1.15, 1.65, 26.72], [-3.77, 3.56, 28.01], [-18.96, 4.93, 7.12], [-20.38, 1.6, 7.9], [-18.94, 3.26, 8.81], [-21.1, 5.02, 11.0], [-18.23, 1.68, 11.84], [-21.07, 3.35, 12.69], [-18.91, 0.0, 14.73], [-20.39, 1.68, 15.58], [-18.91, 3.35, 16.43], [-21.07, 0.0, 18.46], [-18.23, 1.68, 19.31], [-21.07, 3.35, 20.16], [-18.91, 0.0, 22.19], [-20.37, 1.68, 23.06], [-18.94, 3.37, 23.9], [-21.22, 4.97, 26.02], [-18.83, 1.79, 27.04], [-21.49, 3.35, 27.76], [-15.52, 2.71, 48.84], [-18.87, 3.3, 48.88], [-17.17, 3.25, 48.08], [-13.6, 2.97, 48.17], [-16.74, 4.96, 47.7], [-12.93, 1.11, 47.55], [-17.43, 2.42, 46.42], [-13.97, 3.91, 46.31], [-16.61, 0.57, 45.73], [-13.05, 0.51, 45.84], [-18.53, 4.79, 45.5], [-14.81, 1.46, 45.45], [-12.63, 2.1, 44.64], [-16.1, 3.88, 44.54], [-14.44, 3.03, 44.25], [-18.08, 3.12, 44.28], [-13.46, 4.61, 43.83], [-17.08, 1.34, 43.65], [-14.56, 2.3, 42.55], [-18.17, 4.01, 42.37], [-13.56, 0.51, 41.93], [-17.19, 0.57, 41.95], [-15.52, 4.8, 41.65], [-18.99, 1.5, 41.6], [-16.83, 2.13, 40.73], [-13.12, 3.87, 40.68], [-18.63, 3.07, 40.38], [-15.08, 3.12, 40.39], [-17.65, 4.66, 39.95], [-14.08, 1.33, 39.78], [-18.78, 2.35, 38.67], [-15.2, 4.06, 38.49], [-17.78, 0.56, 38.05], [-14.23, 0.62, 38.07], [-19.74, 4.85, 37.77], [-16.03, 1.55, 37.72], [-13.86, 2.18, 36.85], [-17.34, 3.92, 36.8], [-15.66, 3.12, 36.5], [-19.3, 3.17, 36.51], [-14.69, 4.71, 36.07], [-18.3, 1.38, 35.9], [-15.79, 2.34, 34.81], [-19.4, 4.11, 34.6], [-14.76, 0.57, 34.18], [-18.44, 0.67, 34.19], [-16.77, 4.86, 33.93], [-13.04, 1.59, 33.84], [-18.07, 2.22, 32.98], [-14.32, 3.94, 32.94], [-12.63, 3.15, 32.6], [-16.26, 3.13, 32.79], [-18.92, 4.82, 32.09], [-15.37, 1.31, 32.12], [-12.77, 2.49, 30.91], [-16.2, 3.78, 30.82], [-19.22, 0.73, 30.19], [-15.69, 0.46, 30.5], [-14.08, 0.33, 29.59], [-17.26, 1.13, 29.71], [-8.33, 2.71, 48.84], [-11.68, 3.3, 48.88], [-9.98, 3.25, 48.08], [-6.41, 2.97, 48.17], [-9.55, 4.96, 47.7], [-5.75, 1.11, 47.55], [-10.24, 2.42, 46.42], [-6.78, 3.91, 46.31], [-9.43, 0.57, 45.73], [-5.86, 0.51, 45.84], [-11.35, 4.79, 45.5], [-7.62, 1.46, 45.45], [-5.44, 2.1, 44.64], [-8.91, 3.88, 44.54], [-7.25, 3.03, 44.25], [-10.9, 3.12, 44.28], [-6.28, 4.61, 43.83], [-9.89, 1.34, 43.65], [-7.37, 2.3, 42.55], [-10.98, 4.01, 42.37], [-6.37, 0.51, 41.93], [-10.01, 0.57, 41.95], [-8.33, 4.8, 41.65], [-11.81, 1.5, 41.6], [-9.64, 2.13, 40.73], [-5.94, 3.87, 40.68], [-11.44, 3.07, 40.38], [-7.89, 3.12, 40.39], [-10.47, 4.66, 39.95], [-6.89, 1.33, 39.78], [-11.59, 2.35, 38.67], [-8.02, 4.06, 38.49], [-10.59, 0.56, 38.05], [-7.04, 0.62, 38.07], [-12.55, 4.85, 37.77], [-8.84, 1.55, 37.72], [-6.68, 2.18, 36.85], [-10.16, 3.92, 36.8], [-8.48, 3.12, 36.5], [-12.11, 3.17, 36.51], [-7.5, 4.71, 36.07], [-11.11, 1.38, 35.9], [-8.59, 2.34, 34.81], [-12.21, 4.1, 34.61], [-7.57, 0.55, 34.17], [-11.24, 0.66, 34.2], [-9.57, 4.84, 33.92], [-5.84, 1.57, 33.8], [-10.87, 2.21, 32.99], [-7.12, 3.93, 32.92], [-5.44, 3.14, 32.55], [-9.06, 3.11, 32.77], [-11.74, 4.79, 32.09], [-8.18, 1.29, 32.1], [-5.58, 2.47, 30.87], [-9.06, 3.78, 30.82], [-12.07, 0.67, 30.2], [-8.53, 0.45, 30.47], [-6.89, 0.31, 29.56], [-10.09, 1.15, 29.74], [-1.14, 2.71, 48.84], [-4.5, 3.3, 48.88], [-2.79, 3.25, 48.08], [-20.78, 2.97, 48.17], [-2.36, 4.96, 47.7], [-20.12, 1.11, 47.55], [-3.06, 2.42, 46.42], [-21.15, 3.91, 46.31], [-2.24, 0.57, 45.73], [-20.23, 0.51, 45.84], [-4.16, 4.79, 45.5], [-0.44, 1.46, 45.45], [-19.82, 2.1, 44.64], [-1.72, 3.88, 44.54], [-0.06, 3.03, 44.25], [-3.71, 3.12, 44.28], [-20.65, 4.61, 43.83], [-2.71, 1.34, 43.65], [-0.18, 2.3, 42.55], [-3.79, 4.01, 42.37], [-20.75, 0.51, 41.93], [-2.82, 0.57, 41.95], [-1.14, 4.8, 41.65], [-4.62, 1.5, 41.6], [-2.46, 2.13, 40.73], [-20.31, 3.87, 40.68], [-4.26, 3.07, 40.38], [-0.71, 3.12, 40.39], [-3.28, 4.66, 39.95], [-21.27, 1.33, 39.78], [-4.41, 2.35, 38.67], [-0.83, 4.06, 38.49], [-3.41, 0.56, 38.05], [-21.41, 0.62, 38.07], [-5.36, 4.85, 37.77], [-1.65, 1.55, 37.72], [-21.05, 2.18, 36.85], [-2.97, 3.92, 36.8], [-1.29, 3.12, 36.5], [-4.93, 3.17, 36.51], [-0.32, 4.71, 36.07], [-3.93, 1.38, 35.9], [-1.41, 2.36, 34.8], [-5.01, 4.09, 34.59], [-0.4, 0.57, 34.18], [-4.06, 0.66, 34.2], [-2.39, 4.86, 33.89], [-20.24, 1.59, 33.8], [-3.68, 2.21, 32.97], [-21.51, 3.94, 32.93], [-19.82, 3.18, 32.58], [-1.88, 3.14, 32.73], [-4.53, 4.77, 32.05], [-1.03, 1.3, 32.03], [-19.93, 2.56, 30.87], [-1.75, 3.79, 30.74], [-4.92, 0.63, 30.15], [-1.31, 0.48, 30.39], [-21.17, 0.44, 29.54], [-2.93, 1.07, 29.64]], "relaxed_positions_A": [[-14.65, 4.93, 7.12], [-16.06, 1.6, 7.9], [-14.63, 3.26, 8.81], [-16.79, 5.02, 11.0], [-13.92, 1.68, 11.84], [-16.76, 3.35, 12.69], [-14.6, 0.0, 14.73], [-16.07, 1.68, 15.58], [-14.6, 3.35, 16.43], [-16.76, 0.0, 18.46], [-13.92, 1.68, 19.31], [-16.76, 3.35, 20.16], [-14.6, 0.0, 22.19], [-16.06, 1.68, 23.08], [-14.66, 3.39, 23.93], [-17.23, 0.12, 26.37], [-13.56, 2.88, 27.82], [-17.49, 3.49, 28.02], [-10.33, 4.93, 7.12], [-11.75, 1.6, 7.9], [-10.32, 3.26, 8.81], [-12.48, 5.02, 11.0], [-9.61, 1.68, 11.84], [-12.44, 3.35, 12.69], [-10.29, 0.0, 14.73], [-11.76, 1.68, 15.58], [-10.29, 3.35, 16.43], [-12.44, 0.0, 18.46], [-9.61, 1.68, 19.31], [-12.44, 3.35, 20.16], [-10.29, 0.0, 22.19], [-11.75, 1.68, 23.03], [-10.31, 3.38, 23.89], [-12.96, 1.23, 26.32], [-9.42, 1.78, 26.6], [-11.82, 4.51, 27.55], [-6.02, 4.93, 7.12], [-7.44, 1.6, 7.9], [-6.0, 3.26, 8.81], [-8.17, 5.02, 11.0], [-5.29, 1.68, 11.84], [-8.13, 3.35, 12.69], [-5.98, 0.0, 14.73], [-7.45, 1.68, 15.58], [-5.98, 3.35, 16.43], [-8.13, 0.0, 18.46], [-5.29, 1.68, 19.31], [-8.13, 3.35, 20.16], [-5.98, 0.0, 22.19], [-7.45, 1.68, 23.05], [-5.97, 3.35, 23.89], [-7.92, 0.08, 25.95], [-5.29, 1.84, 27.21], [-8.15, 3.47, 27.68], [-1.71, 4.93, 7.12], [-3.13, 1.6, 7.9], [-1.69, 3.26, 8.81], [-3.86, 5.02, 11.0], [-0.98, 1.68, 11.84], [-3.82, 3.35, 12.69], [-1.66, 0.0, 14.73], [-3.14, 1.68, 15.58], [-1.66, 3.35, 16.43], [-3.82, 0.0, 18.46], [-0.98, 1.68, 19.31], [-3.82, 3.35, 20.16], [-1.66, 0.0, 22.19], [-3.16, 1.66, 23.03], [-1.73, 3.36, 23.91], [-3.99, 0.12, 26.23], [-1.17, 1.64, 26.71], [-3.77, 3.55, 27.97], [-18.96, 4.93, 7.12], [-20.38, 1.6, 7.9], [-18.94, 3.26, 8.81], [-21.1, 5.02, 11.0], [-18.23, 1.68, 11.84], [-21.07, 3.35, 12.69], [-18.91, 0.0, 14.73], [-20.39, 1.68, 15.58], [-18.91, 3.35, 16.43], [-21.07, 0.0, 18.46], [-18.23, 1.68, 19.31], [-21.07, 3.35, 20.16], [-18.91, 0.0, 22.19], [-20.38, 1.68, 23.06], [-18.94, 3.37, 23.91], [-21.22, 4.99, 25.97], [-18.84, 1.77, 27.01], [-21.48, 3.37, 27.72], [-15.53, 2.71, 48.84], [-18.88, 3.31, 48.88], [-17.18, 3.25, 48.08], [-13.6, 2.97, 48.17], [-16.74, 4.96, 47.7], [-12.94, 1.11, 47.55], [-17.44, 2.42, 46.43], [-13.97, 3.91, 46.31], [-16.62, 0.57, 45.73], [-13.05, 0.51, 45.84], [-18.54, 4.79, 45.5], [-14.82, 1.46, 45.45], [-12.64, 2.1, 44.64], [-16.11, 3.88, 44.54], [-14.45, 3.03, 44.25], [-18.09, 3.12, 44.28], [-13.47, 4.61, 43.83], [-17.09, 1.34, 43.65], [-14.57, 2.3, 42.55], [-18.18, 4.01, 42.37], [-13.57, 0.51, 41.93], [-17.2, 0.57, 41.95], [-15.53, 4.8, 41.65], [-19.0, 1.5, 41.6], [-16.84, 2.13, 40.73], [-13.13, 3.87, 40.68], [-18.64, 3.07, 40.38], [-15.09, 3.12, 40.4], [-17.66, 4.66, 39.96], [-14.09, 1.33, 39.78], [-18.79, 2.35, 38.67], [-15.21, 4.06, 38.49], [-17.79, 0.56, 38.05], [-14.24, 0.62, 38.07], [-19.75, 4.85, 37.77], [-16.04, 1.55, 37.72], [-13.87, 2.18, 36.85], [-17.35, 3.92, 36.8], [-15.67, 3.12, 36.5], [-19.31, 3.17, 36.52], [-14.7, 4.71, 36.08], [-18.31, 1.38, 35.9], [-15.79, 2.35, 34.81], [-19.42, 4.11, 34.6], [-14.77, 0.57, 34.18], [-18.44, 0.67, 34.19], [-16.78, 4.85, 33.94], [-13.04, 1.6, 33.85], [-18.07, 2.22, 32.98], [-14.33, 3.94, 32.92], [-12.64, 3.15, 32.6], [-16.26, 3.13, 32.77], [-18.91, 4.81, 32.1], [-15.37, 1.31, 32.11], [-12.75, 2.49, 30.91], [-16.22, 3.79, 30.81], [-19.22, 0.71, 30.19], [-15.68, 0.46, 30.49], [-14.06, 0.33, 29.58], [-17.25, 1.15, 29.71], [-8.34, 2.71, 48.84], [-11.69, 3.31, 48.88], [-9.99, 3.25, 48.08], [-6.42, 2.97, 48.17], [-9.56, 4.96, 47.7], [-5.76, 1.11, 47.55], [-10.25, 2.42, 46.43], [-6.79, 3.91, 46.31], [-9.44, 0.57, 45.73], [-5.87, 0.51, 45.84], [-11.36, 4.79, 45.5], [-7.63, 1.46, 45.45], [-5.45, 2.1, 44.64], [-8.92, 3.88, 44.54], [-7.26, 3.03, 44.25], [-10.9, 3.12, 44.28], [-6.28, 4.61, 43.83], [-9.9, 1.34, 43.65], [-7.38, 2.3, 42.55], [-10.99, 4.01, 42.37], [-6.38, 0.51, 41.93], [-10.02, 0.57, 41.95], [-8.34, 4.8, 41.65], [-11.82, 1.5, 41.6], [-9.65, 2.13, 40.73], [-5.94, 3.87, 40.68], [-11.45, 3.07, 40.38], [-7.9, 3.12, 40.4], [-10.48, 4.66, 39.96], [-6.9, 1.33, 39.78], [-11.6, 2.35, 38.67], [-8.02, 4.06, 38.49], [-10.6, 0.56, 38.05], [-7.05, 0.62, 38.07], [-12.56, 4.85, 37.77], [-8.85, 1.55, 37.72], [-6.69, 2.18, 36.85], [-10.16, 3.92, 36.8], [-8.49, 3.12, 36.5], [-12.12, 3.17, 36.52], [-7.51, 4.71, 36.08], [-11.12, 1.38, 35.9], [-8.59, 2.34, 34.81], [-12.23, 4.11, 34.61], [-7.58, 0.55, 34.16], [-11.24, 0.66, 34.2], [-9.58, 4.83, 33.94], [-5.85, 1.58, 33.81], [-10.87, 2.21, 33.0], [-7.13, 3.93, 32.9], [-5.44, 3.14, 32.54], [-9.06, 3.11, 32.76], [-11.73, 4.79, 32.12], [-8.19, 1.29, 32.08], [-5.56, 2.47, 30.86], [-9.09, 3.8, 30.81], [-12.06, 0.67, 30.2], [-8.53, 0.45, 30.45], [-6.89, 0.3, 29.54], [-10.09, 1.17, 29.72], [-1.15, 2.71, 48.84], [-4.51, 3.31, 48.88], [-2.8, 3.25, 48.08], [-20.79, 2.97, 48.17], [-2.37, 4.96, 47.7], [-20.13, 1.11, 47.55], [-3.07, 2.42, 46.43], [-21.16, 3.91, 46.31], [-2.25, 0.57, 45.73], [-20.24, 0.51, 45.84], [-4.17, 4.79, 45.5], [-0.44, 1.46, 45.45], [-19.83, 2.1, 44.64], [-1.73, 3.88, 44.54], [-0.07, 3.03, 44.25], [-3.72, 3.12, 44.28], [-20.66, 4.61, 43.83], [-2.71, 1.34, 43.65], [-0.19, 2.3, 42.55], [-3.8, 4.01, 42.37], [-20.75, 0.51, 41.93], [-2.83, 0.57, 41.95], [-1.15, 4.8, 41.65], [-4.63, 1.5, 41.6], [-2.47, 2.13, 40.73], [-20.32, 3.87, 40.68], [-4.27, 3.07, 40.38], [-0.72, 3.12, 40.4], [-3.29, 4.66, 39.96], [-21.28, 1.33, 39.78], [-4.41, 2.35, 38.67], [-0.84, 4.06, 38.49], [-3.41, 0.56, 38.05], [-21.42, 0.62, 38.07], [-5.37, 4.85, 37.77], [-1.66, 1.55, 37.72], [-21.06, 2.18, 36.85], [-2.98, 3.92, 36.8], [-1.3, 3.12, 36.5], [-4.94, 3.17, 36.52], [-0.32, 4.71, 36.08], [-3.94, 1.38, 35.9], [-1.42, 2.36, 34.8], [-5.03, 4.1, 34.59], [-0.41, 0.57, 34.16], [-4.06, 0.66, 34.19], [-2.4, 4.85, 33.9], [-20.24, 1.6, 33.81], [-3.68, 2.21, 32.97], [-21.52, 3.94, 32.91], [-19.82, 3.17, 32.57], [-1.89, 3.14, 32.71], [-4.53, 4.77, 32.06], [-1.04, 1.3, 32.02], [-19.91, 2.56, 30.87], [-1.77, 3.81, 30.72], [-4.91, 0.62, 30.14], [-1.31, 0.49, 30.37], [-21.17, 0.44, 29.54], [-2.93, 1.09, 29.62]], "largest_force_eV_per_A": 0.051}, "notes_on_the_results": {"warnings": ["The joined cell has rearranged, moving an atom of Se in Se by 1.6 Å, and another search could end elsewhere."]}, "run_times": ["structure search with the learned potential PET-MAD and D3 (270 atoms): 657 s on 16 vCPUs (AMD EPYC).", "r²SCAN+rVV10 potentials and edges of a bulk crystal in our DFT code, 2 runs (3 to 12 atoms): 7 to 14 s each on 16 vCPUs (AMD EPYC, Intel Xeon).", "HSE06 band edges of a bulk crystal in our DFT code, 2 runs (3 to 12 atoms): 10 to 12 s each on 16 vCPUs (AMD EPYC).", "r²SCAN+rVV10 relaxation of a slab in our DFT code (270 atoms): 890 s on 60 vCPUs (Intel Xeon).", "r²SCAN+rVV10 single point of a slab in our DFT code (270 atoms): 518 s on 60 vCPUs (Intel Xeon).", "r²SCAN+rVV10 relaxation of a slab in our DFT code, 2 runs (90 to 180 atoms): 166 to 207 s each on 16 vCPUs (AMD EPYC, Intel Xeon).", "r²SCAN+rVV10 single point of a slab in our DFT code, 2 runs (90 to 180 atoms): 103 to 117 s each on 16 vCPUs (AMD EPYC)."]}